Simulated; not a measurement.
{"series": "Core-level shifts of the host's atoms around a guest on a site of La next to an interstitial H in rhombohedral LaAlO₃", "what_changes": "the guest and the charge, and with them at times the shape or the kind of site", "about": "These values are gathered from the members' own records, and the series may have further members that aren't given here. A pair of members is compared in the methods that have both. The methods disagree on it if two put it in opposite orders, each by more than any stated margin, and it's otherwise too close to tell if one is within that margin. Signs are counted likewise. A percentage is null where the mean size is within the margin. Agreement between methods doesn't show that they're right.", "quantities": [{"quantity": "the O 1s shift of any O that is bonded to H, or else of the defect's own O, or else of the one whose bonds it changes most, or if our count of bonds finds none, of the one within 5.5 Å that has the largest initial-state shift, against its own site in the perfect crystal (or, if it's on none, the mean of the sites), in eV", "methods_and_checks": ["Each is a ΔSCF shift in VASP, with a whole core hole, on r²SCAN's structure in a cell of 160 sites, and is positive for a higher binding energy. A small v is a vacancy. This method missed its lab check: r²SCAN's shifts of hosts' atoms were a mean 56% off those measured for the same bonds at surfaces, at interfaces and in films, mostly too large at charged defects and too small at neutral ones, and its shifts of guests were 89% off. That of Si–H in silicon had the wrong sign, and no metal's line was checked."], "members": [{"member": "Ca_La–H_i(0)", "note": "The O is on or near a site of its own, 1.0 Å from the nearest part of the defect, and has 1 H at 0.99 Å, 2 Al at 1.95 to 2.05 Å and 3 La at 2.55 to 2.94 Å.", "r²SCAN": 2.24, "HSE06": 2.24, "PBEsol": 2.05}, {"member": "Sr_La–H_i(0)", "note": "The O is on or near a site of its own, 1.0 Å from the nearest part of the defect, and has 1 H at 0.99 Å, 2 Al at 1.96 to 2.06 Å, 3 La at 2.56 to 2.96 Å and 1 Sr at 2.87 Å. A list of an atom's neighbours stops at twelve or fourteen, and may skip mere contacts, so more atoms can lie within its range of lengths.", "r²SCAN": 2.35, "HSE06": 2.34, "PBEsol": 2.14}], "agreement": {"margin": 0.1, "all methods": {"on_each_member's_sign": {"agree": 2, "disagree": 0}, "on_each_pair's_order": {"agree": 0, "disagree": 0, "too_close_to_tell": 1}}, "HSE06 against r²SCAN": {"on_each_member's_sign": {"agree": 2, "disagree": 0}, "on_each_pair's_order": {"agree": 0, "disagree": 0, "too_close_to_tell": 1}, "mean_difference": -0.005, "mean_absolute_difference_as_percent_of_the_mean_size": 0.2, "mean_absolute_difference_in_changes_between_members_as_percent_of_their_mean_size": 9.1}, "PBEsol against r²SCAN": {"on_each_member's_sign": {"agree": 2, "disagree": 0}, "on_each_pair's_order": {"agree": 0, "disagree": 0, "too_close_to_tell": 1}, "mean_difference": -0.2, "mean_absolute_difference_as_percent_of_the_mean_size": 8.7, "mean_absolute_difference_in_changes_between_members_as_percent_of_their_mean_size": 18.2}}}, {"quantity": "the Al 2p shift of the defect's own Al, or else of the one whose bonds it changes most, or if our count of bonds finds none, of the one within 5.5 Å that has the largest initial-state shift, against its own site in the perfect crystal (or, if it's on none, the mean of the sites), in eV", "methods_and_checks": ["Each is a ΔSCF shift in VASP, with a whole core hole, on r²SCAN's structure in a cell of 160 sites, and is positive for a higher binding energy. A small v is a vacancy. This method missed its lab check: r²SCAN's shifts of hosts' atoms were a mean 56% off those measured for the same bonds at surfaces, at interfaces and in films, mostly too large at charged defects and too small at neutral ones, and its shifts of guests were 89% off. That of Si–H in silicon had the wrong sign, and no metal's line was checked. In our tests on a few gas molecules, the frozen core of this PAW file for Al put two Al 2p shifts a mean 0.15 eV (12%) off all-electron ΔSCF's in PySCF."], "members": [{"member": "Ca_La–H_i(0)", "note": "The Al is on or near a site of its own, 2.0 Å from the nearest part of the defect, and has 6 O at 1.82 to 2.05 Å. It was chosen for its initial-state shift.", "r²SCAN": 0.22, "HSE06": 0.23, "PBEsol": 0.2}, {"member": "Sr_La–H_i(0)", "note": "The Al is on or near a site of its own, 2.0 Å from the nearest part of the defect, and has 6 O at 1.81 to 2.06 Å. It was chosen for its initial-state shift.", "r²SCAN": 0.24, "HSE06": 0.24, "PBEsol": 0.22}], "agreement": {"margin": 0.1, "all methods": {"on_each_member's_sign": {"agree": 2, "disagree": 0}, "on_each_pair's_order": {"agree": 0, "disagree": 0, "too_close_to_tell": 1}}, "HSE06 against r²SCAN": {"on_each_member's_sign": {"agree": 2, "disagree": 0}, "on_each_pair's_order": {"agree": 0, "disagree": 0, "too_close_to_tell": 1}, "mean_difference": 0.005, "mean_absolute_difference_as_percent_of_the_mean_size": 2.2, "mean_absolute_difference_in_changes_between_members_as_percent_of_their_mean_size": null}, "PBEsol against r²SCAN": {"on_each_member's_sign": {"agree": 2, "disagree": 0}, "on_each_pair's_order": {"agree": 0, "disagree": 0, "too_close_to_tell": 1}, "mean_difference": -0.02, "mean_absolute_difference_as_percent_of_the_mean_size": 8.7, "mean_absolute_difference_in_changes_between_members_as_percent_of_their_mean_size": null}}}]}